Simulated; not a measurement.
{"material": "I4/mmm NbPd₃(112) on P6₃/mmc WS₂(0001)", "family": "metals on semiconductors and insulators", "design": {"substrate": "WS2", "film": "NbPd3", "fit": 1}, "method": "One abrupt interface between two stoichiometric slabs in vacuum, at 0 K, with the film strained to the substrate. Each crystal was relaxed beforehand in r²SCAN+rVV10 in VASP. The learned potential PET-MAD ranked its faces and endings, and with D3 chose the arrangement, and but for a ferromagnet set the film's thinning and inner displacements and each slab's far face, which DFT holds as they are. r²SCAN+rVV10 in our DFT code (PAW, 480 eV, dipole correction) relaxed up to 6 Å on each side of the interface, and the same atoms of each slab alone, for up to three pairs of endings. The values are those of the pair with the highest work of separation less what its two cuts cost in the potential. Band edges are those of the unstrained bulk crystals in HSE06, plus any spin–orbit shift from r²SCAN in VASP, lined up by the atoms' potentials in each slab's middle, and followed to the interface along any field there.", "check_against_measurements": {"summary": "The barriers were compared with published measurements on 249 pairs, whatever face was measured and with a pair's two barriers related by its measured gap, and were 0.45 eV off for electrons and 0.53 for holes (root mean square), with the largest misses on wide gaps. Their differences between two substrates under one metal beat predicting none, though for electrons only narrowly without the gaps of over 5 eV, but those between two metals on one substrate didn't: they were 0.44 eV off against 0.38, though 70% of those measured at 0.2 eV or more had the right sign. The works were compared with those of 62 pairs, mostly from liquid drops on ceramics or glass and then raised by 28% (the median by which the solid metals' calculated surface energies exceed their liquids' measured surface tensions), and were 0.76 J/m² too high on average, most of all on nitrides, SiC and diamond, and their differences were worse than predicting none (1.04 against 0.54 J/m²). The dipole is unchecked. Where two metals' barriers were calculated to differ by 0.65 eV or more, the measured difference was typically a third of that, so a ranking of metals is the calculation's, and may not hold in real contacts. The 25 electron barriers that were calculated at 0.6 eV or less, with 1.5 eV or more for holes, were 0.5 eV too low on average. About a fifth of the library was added after this comparison: most of its magnets, ordered alloys and semimetals, every crystal of over 24 atoms, and those with Pr, Nd or a noble gas. Eleven electron barriers with those metals, seven of them Cr's, were then 0.77 eV off, or 0.43 without Cr on BN, which was 2.2 eV too low. Three more were stopped unfinished.", "properties": {"electron barrier": {"bar": "missed, with an error in a change of substrate of 0.63 eV, against a bar of 0.40 and 1.31 for predicting no change", "least_change_taken_as_resolved": "0.65 eV"}, "hole barrier": {"bar": "missed, with an error in a change of substrate of 0.80 eV, against a bar of 0.40 and 1.71 for predicting no change", "least_change_taken_as_resolved": "0.8 eV"}}, "failed": {"a barrier's change between two metals on one substrate": "an error of 0.44 eV, against a bar of 0.40 and 0.38 for predicting no change", "work of separation": "an error in a change of 1.04 J/m², against a bar of 0.45 and 0.54 for predicting no change"}}, "known_limit": "Against measurements of liquid metals on crystals with a gap, this method's works of separation did worse than predicting no change. They are those of ideal, clean faces, and can be many times the measured ones, above all on diamond, SiC and nitrides.", "warnings": ["Nothing tests whether the two crystals would react, or whether this interface could be grown. Other faces, endings or oxygen contents can give very different values."], "substrate": {"formula": "WS2", "space_group": "P6_3/mmc", "lattice_lengths_A": [3.167, 3.167, 12.419], "face": "(0001)", "cells_in_the_ending": 1, "outer_planes_before_relaxing": "S, W at 1.6 Å", "hse06_gap_eV": 1.5, "spin_orbit_coupling_included": true, "bare_ionisation_energy_eV": 5.46, "bare_electron_affinity_eV": 3.95}, "film": {"formula": "NbPd3", "space_group": "I4/mmm", "lattice_lengths_A": [3.896, 3.896, 7.995], "face": "(112)", "cells_in_the_ending": 1, "outer_planes_before_relaxing": "NbPd₃, NbPd₃ at 2.3 Å", "bare_work_function_eV": 4.96}, "fit": "2 cells of NbPd₃(112) on 6 of WS₂(0001), with [1-10] along [1-100], in 52.1 Å² and 120 atoms; the film is strained by −0.4% and −2.1% in the plane and +1.1% along its normal", "values": {"electron_barrier_eV": 0.72, "hole_barrier_eV": 0.78, "work_of_separation_J_per_m2": 1.02, "shortest_distance_across_A": 2.49, "interface_dipole_eV": 0.28}, "standard_errors": {}, "definitions": {"electron_barrier_eV": "The substrate's conduction edge less the Fermi level.", "hole_barrier_eV": "The Fermi level less the substrate's valence edge.", "work_of_separation_J_per_m2": "The energy to part the interface into two relaxed slabs, with the film still strained.", "shortest_distance_across_A": "The shortest distance between an atom of the substrate and one of the film.", "interface_dipole_eV": "How far joining raises the film's levels against the substrate's, from where a common vacuum level puts them."}, "search": ["the learned potential PET-MAD, with D3's dispersion, relaxed 32 placings, and has a work of separation of 1.48 J/m² for this one", "WS₂ ends, before relaxing and in one cell of its face, in S, W at 1.6 Å", "NbPd₃ ends, before relaxing and in one cell of its face, in NbPd₃, NbPd₃ at 2.3 Å"], "other_endings": [], "bonding": "shortest distance across 2.49 Å (Pd–S, the film's atom first); contacts within 1.17 times their covalent radii and 0.7 Å of both atoms' shortest: Pd–S 7.7 per nm² at 2.49–2.80 Å, Nb–S 3.8 per nm² at 2.63–2.68 Å", "structure": {"cell_A": [[0.0, 5.486, 0.0], [-9.502, 0.0, 0.0], [0.0, 0.0, 50.4]], "symbols": "S W S S W S S W S S W S S W S S W S S W S S W S S W S S W S S W S S W S S W S S W S S W S S W S S W S S W S S W S S W S S W S S W S S W S S W S Nb Pd Pd Pd Nb Pd Pd Pd Nb Pd Pd Pd Nb Pd Pd Pd Nb Pd Pd Pd Nb Pd Pd Pd Nb Pd Pd Pd Nb Pd Pd Pd Nb Pd Pd Pd Nb Pd Pd Pd Nb Pd Pd Pd Nb Pd Pd Pd", "substrate_atoms": 72, "positions_from_the_learned_potential_A": [[-4.75, 0.91, 7.38], [-6.34, 1.83, 8.94], [-4.75, 0.91, 10.5], [-6.33, 1.83, 13.56], [-4.75, 0.91, 15.12], [-6.33, 1.83, 16.68], [-4.75, 0.91, 19.77], [-6.33, 1.83, 21.33], [-4.75, 0.91, 22.89], [-6.32, 1.84, 25.99], [-4.74, 0.92, 27.55], [-6.33, 1.82, 29.11], [-6.33, 3.66, 7.38], [-7.92, 4.57, 8.94], [-6.33, 3.66, 10.5], [-7.92, 4.57, 13.56], [-6.33, 3.66, 15.12], [-7.92, 4.57, 16.68], [-6.33, 3.66, 19.77], [-7.92, 4.57, 21.33], [-6.33, 3.66, 22.89], [-7.9, 4.57, 25.98], [-6.33, 3.66, 27.56], [-7.94, 4.58, 29.12], [-1.58, 0.91, 7.38], [-3.17, 1.83, 8.94], [-1.58, 0.91, 10.5], [-3.17, 1.83, 13.56], [-1.58, 0.91, 15.12], [-3.17, 1.83, 16.68], [-1.58, 0.91, 19.77], [-3.17, 1.83, 21.33], [-1.58, 0.91, 22.89], [-3.17, 1.83, 25.97], [-1.58, 0.92, 27.52], [-3.15, 1.84, 29.1], [-3.17, 3.66, 7.38], [-4.75, 4.57, 8.94], [-3.17, 3.66, 10.5], [-4.75, 4.57, 13.56], [-3.17, 3.66, 15.12], [-4.75, 4.57, 16.68], [-3.17, 3.66, 19.77], [-4.75, 4.57, 21.33], [-3.17, 3.66, 22.89], [-4.75, 4.57, 25.99], [-3.16, 3.66, 27.54], [-4.72, 4.57, 29.13], [-7.92, 0.91, 7.38], [-0.0, 1.83, 8.94], [-7.92, 0.91, 10.5], [-0.0, 1.83, 13.56], [-7.92, 0.91, 15.12], [-0.0, 1.83, 16.68], [-7.92, 0.91, 19.77], [-0.0, 1.83, 21.33], [-7.92, 0.91, 22.89], [-9.49, 1.83, 25.96], [-7.91, 0.92, 27.53], [-9.49, 1.83, 29.09], [-9.5, 3.66, 7.38], [-1.58, 4.57, 8.94], [-9.5, 3.66, 10.5], [-1.58, 4.57, 13.56], [-0.0, 3.66, 15.12], [-1.58, 4.57, 16.68], [-0.0, 3.66, 19.77], [-1.58, 4.57, 21.33], [-0.0, 3.66, 22.89], [-1.58, 4.58, 25.96], [-9.5, 3.66, 27.52], [-1.57, 4.58, 29.09], [-1.21, 1.66, 42.78], [-1.18, 4.39, 43.02], [-3.53, 0.28, 42.95], [-3.53, 3.03, 42.95], [-2.71, 4.4, 40.76], [-2.74, 1.65, 40.67], [-0.35, 3.03, 40.65], [-0.35, 0.28, 40.65], [-9.02, 1.65, 38.39], [-9.02, 4.4, 38.39], [-1.89, 0.29, 38.39], [-1.89, 3.02, 38.39], [-1.02, 4.4, 36.14], [-1.03, 1.65, 36.11], [-3.4, 3.02, 36.11], [-3.4, 0.28, 36.11], [-2.57, 1.65, 33.77], [-2.55, 4.39, 33.84], [-0.19, 0.29, 33.83], [-0.19, 3.02, 33.84], [-8.8, 4.42, 31.66], [-8.89, 1.67, 31.49], [-1.76, 3.05, 31.56], [-1.76, 0.24, 31.54], [-5.96, 1.66, 42.78], [-5.94, 4.39, 43.02], [-8.28, 0.28, 42.95], [-8.29, 3.03, 42.95], [-7.46, 4.4, 40.76], [-7.5, 1.65, 40.67], [-5.1, 3.03, 40.65], [-5.1, 0.28, 40.65], [-4.27, 1.65, 38.39], [-4.27, 4.4, 38.39], [-6.64, 0.29, 38.39], [-6.65, 3.02, 38.39], [-5.77, 4.4, 36.15], [-5.79, 1.65, 36.12], [-8.15, 3.03, 36.1], [-8.15, 0.28, 36.1], [-7.35, 1.65, 33.78], [-7.3, 4.39, 33.81], [-4.94, 0.29, 33.85], [-4.94, 3.02, 33.86], [-4.12, 4.41, 31.69], [-4.09, 1.66, 31.53], [-6.49, 3.01, 31.57], [-6.49, 0.28, 31.56]], "relaxed_positions_A": [[-4.75, 0.91, 7.38], [-6.34, 1.83, 8.94], [-4.75, 0.91, 10.5], [-6.33, 1.83, 13.56], [-4.75, 0.91, 15.12], [-6.33, 1.83, 16.68], [-4.75, 0.91, 19.77], [-6.33, 1.83, 21.33], [-4.75, 0.91, 22.89], [-6.35, 1.83, 25.95], [-4.78, 0.92, 27.52], [-6.36, 1.8, 29.11], [-6.33, 3.66, 7.38], [-7.92, 4.57, 8.94], [-6.33, 3.66, 10.5], [-7.92, 4.57, 13.56], [-6.33, 3.66, 15.12], [-7.92, 4.57, 16.68], [-6.33, 3.66, 19.77], [-7.92, 4.57, 21.33], [-6.33, 3.66, 22.89], [-7.94, 4.55, 25.99], [-6.36, 3.62, 27.55], [-7.97, 4.57, 29.13], [-1.58, 0.91, 7.38], [-3.17, 1.83, 8.94], [-1.58, 0.91, 10.5], [-3.17, 1.83, 13.56], [-1.58, 0.91, 15.12], [-3.17, 1.83, 16.68], [-1.58, 0.91, 19.77], [-3.17, 1.83, 21.33], [-1.58, 0.91, 22.89], [-3.19, 1.82, 25.95], [-1.61, 0.91, 27.52], [-3.2, 1.82, 29.1], [-3.17, 3.66, 7.38], [-4.75, 4.57, 8.94], [-3.17, 3.66, 10.5], [-4.75, 4.57, 13.56], [-3.17, 3.66, 15.12], [-4.75, 4.57, 16.68], [-3.17, 3.66, 19.77], [-4.75, 4.57, 21.33], [-3.17, 3.66, 22.89], [-4.78, 4.55, 25.99], [-3.18, 3.63, 27.53], [-4.76, 4.56, 29.14], [-7.92, 0.91, 7.38], [-0.0, 1.83, 8.94], [-7.92, 0.91, 10.5], [0.0, 1.83, 13.56], [-7.92, 0.91, 15.12], [0.0, 1.83, 16.68], [-7.92, 0.91, 19.77], [0.0, 1.83, 21.33], [-7.92, 0.91, 22.89], [-9.52, 1.82, 25.96], [-7.93, 0.92, 27.52], [-9.51, 1.81, 29.1], [-9.5, 3.66, 7.38], [-1.58, 4.57, 8.94], [-9.5, 3.66, 10.5], [-1.58, 4.57, 13.56], [0.0, 3.66, 15.12], [-1.58, 4.57, 16.68], [0.0, 3.66, 19.77], [-1.58, 4.57, 21.33], [0.0, 3.66, 22.89], [-1.61, 4.56, 25.97], [-9.54, 3.64, 27.53], [-1.61, 4.57, 29.14], [-1.16, 1.66, 42.83], [-1.14, 4.4, 43.07], [-3.49, 0.29, 43.0], [-3.49, 3.04, 43.0], [-2.66, 4.4, 40.81], [-2.7, 1.66, 40.72], [-0.31, 3.04, 40.7], [-0.31, 0.29, 40.7], [-8.97, 1.66, 38.43], [-8.98, 4.41, 38.43], [-1.85, 0.29, 38.43], [-1.85, 3.03, 38.43], [-1.0, 4.41, 36.18], [-1.0, 1.66, 36.16], [-3.38, 3.03, 36.15], [-3.38, 0.29, 36.15], [-2.54, 1.66, 33.82], [-2.54, 4.41, 33.89], [-0.16, 0.3, 33.88], [-0.16, 3.03, 33.89], [-8.78, 4.42, 31.68], [-8.87, 1.69, 31.5], [-1.73, 3.07, 31.62], [-1.73, 0.27, 31.62], [-5.91, 1.66, 42.83], [-5.89, 4.4, 43.07], [-8.24, 0.29, 43.0], [-8.24, 3.04, 43.0], [-7.41, 4.4, 40.81], [-7.45, 1.66, 40.72], [-5.06, 3.04, 40.7], [-5.06, 0.29, 40.7], [-4.22, 1.66, 38.43], [-4.23, 4.41, 38.43], [-6.6, 0.29, 38.43], [-6.6, 3.03, 38.43], [-5.75, 4.41, 36.18], [-5.76, 1.66, 36.16], [-8.13, 3.03, 36.15], [-8.13, 0.29, 36.15], [-7.33, 1.67, 33.83], [-7.29, 4.4, 33.86], [-4.91, 0.3, 33.88], [-4.91, 3.03, 33.88], [-4.11, 4.43, 31.68], [-4.05, 1.69, 31.53], [-6.48, 3.01, 31.63], [-6.47, 0.31, 31.63]], "largest_force_eV_per_A": 0.021}, "run_times": ["structure search with the learned potential PET-MAD and D3 (120 atoms): 206 s on 16 vCPUs (AMD EPYC).", "r²SCAN+rVV10 potentials and edges of a bulk crystal in our DFT code (6 atoms): 7 s on 16 vCPUs (AMD EPYC).", "HSE06 band edges of a bulk crystal in our DFT code (6 atoms): 10 s on 16 vCPUs (AMD EPYC).", "r²SCAN+rVV10 relaxation of a slab in our DFT code, 3 runs (48 to 120 atoms): 31 to 651 s each on 16 vCPUs (AMD EPYC).", "r²SCAN+rVV10 single point of a slab in our DFT code, 3 runs (48 to 120 atoms): 30 to 399 s each on 16 vCPUs (AMD EPYC)."]}